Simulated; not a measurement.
{"material": "a (110) superlattice of perovskite SrTiO₃ and CaZrO₃, with 1 and 1 planes of cations in turn, stress-free", "wanted": "its energy against competing phases", "series": ["a (110) superlattice of perovskite SrTiO₃ and another oxide, with 1 and 1 planes of cations in turn, stress-free: that oxide changes", "a (hkl) superlattice of perovskite SrTiO₃ and CaZrO₃, with 1 and 1 planes of cations in turn, stress-free: the layers' plane changes"], "method": "Plane-wave PAW DFT in VASP 6.6.1 (a patched build, r10), at 0 K and without spin, in a neutral periodic cell, Sr₄Ca₄Ti₄Zr₄O₂₄. It has a cutoff of 600 eV, mostly the GW potentials, a correction for Pulay stress, and 8 k-points, moved a quarter of a step off Γ. The learned potential PET-MAD searched for distortions from 34 shaken starts, and PBEsol relaxed its lowest minimum. Each functional relaxed the atoms and the lattice itself, and went on downhill wherever a vibration at Γ was unstable, alone or with a strain, whose stiffness was taken from the learned potential. So only distortions with this cell's period were tried. Each other phase has its own search and relaxations, in a cell and on a k-mesh of its own. HSE06's energies are for the r²SCAN+rVV10 structures, as PBEsol's on a fine k-mesh plus the hybrid's change from it on a coarse one.", "definitions": "A formula unit is that of the undoped host, SrTiO₃, with its share of any added or missing atoms. Energies have no zero-point or thermal part, and no surfaces. A cell's framework is the bonds of the cations on Ti's sites, up to 1.3 times each one's mean length. The cell counts as its phase while it keeps most of the ideal framework's bonds, gains few others, and keeps roughly its shape, so it may be tilted, distorted, or rebuilt around a dopant. Coordinations are Hoppe's effective ones. Other compounds of these elements, which weren't tried, may lie lower.", "known_errors": ["These energies have no check against measurements for such oxides.", "No superlattice has a check against measurements.", "In four cases, finer k-meshes moved these energies by up to 1.5 meV per formula unit (6% of that difference), and HSE06's by up to 4 meV (1% of that one).", "The learned potential slightly favours polar forms. Of the first 135 cells that were searched again from another seed, two ended lower, by 1 and 4 meV per formula unit. "], "a_formula_unit_could_split_into": {"perovskite SrTiO₃": 0.5, "perovskite CaZrO₃": 0.5}, "its energy over the compounds into which it could split, in meV per formula unit": {"r²SCAN+rVV10": 112.7, "PBEsol": 94.9, "LDA": 118.9, "HSE06": 90.2, "methods_agree_on_the_sign": "yes"}, "each_phase_in_r²SCAN+rVV10": {"perovskite": {"space_group": "Ccc2", "a_b_c_A": [3.931, 3.931, 4.056], "volume_per_formula_unit_A3": 62.69, "mean_bond_A_and_coordination": {"Sr": [2.689, 9.5], "Ca": [2.423, 6.1], "Zr": [2.084, 5.9], "Ti": [1.92, 4.9]}, "framework's_bonds": {"ideal": 48, "lost": 0, "new": 0}, "largest_shift_from_an_ideal_site_A": 0.59, "HSE06_gap_eV": 4.63}, "perovskite SrTiO₃": {"space_group": "Cc", "a_b_c_A": [3.899, 3.899, 3.894], "volume_per_formula_unit_A3": 59.2, "mean_bond_A_and_coordination": {"Sr": [2.743, 11.7], "Ti": [1.949, 5.9]}, "framework's_bonds": {"ideal": 24, "lost": 0, "new": 0}, "largest_shift_from_an_ideal_site_A": 0.13, "HSE06_gap_eV": 3.49}, "perovskite CaZrO₃": {"space_group": "Pnma", "a_b_c_A": [4.003, 4.003, 3.995], "volume_per_formula_unit_A3": 63.97, "mean_bond_A_and_coordination": {"Ca": [2.438, 6.3], "Zr": [2.098, 6.0]}, "framework's_bonds": {"ideal": 24, "lost": 0, "new": 0}, "largest_shift_from_an_ideal_site_A": 0.65, "HSE06_gap_eV": 5.68}}, "run_times": ["a search with the learned potential PET-MAD, 3 runs (20 to 40 atoms): 64 to 260 s each on 16 vCPUs (AMD EPYC).", "PBEsol relaxation in VASP, 2 runs (40 atoms): 275 to 336 s each on 32 vCPUs (AMD EPYC).", "PBEsol forces on displaced atoms in VASP, 4 runs (40 atoms): 1,127 to 2,111 s each on 32 vCPUs (AMD EPYC, Intel Xeon).", "r²SCAN+rVV10 relaxation in VASP (40 atoms): 1,575 s on 32 vCPUs (AMD EPYC).", "PBEsol permittivity and Born charges by perturbation theory in VASP, 2 runs (40 atoms): 1,563 to 1,958 s each on 32 vCPUs (AMD EPYC).", "r²SCAN+rVV10 forces on displaced atoms in VASP, 4 runs (40 atoms): 812 to 1,208 s each on 32 vCPUs (AMD EPYC, Intel Xeon).", "r²SCAN+rVV10 relaxation under constant forces in VASP (40 atoms): 709 s on 32 vCPUs (Intel Xeon).", "r²SCAN+rVV10 levels on a fine mesh in VASP (40 atoms): 669 s on 32 vCPUs (Intel Xeon).", "PBEsol relaxation under constant forces in VASP (40 atoms): 526 s on 32 vCPUs (Intel Xeon).", "PBEsol levels on a fine mesh in VASP, 2 runs (40 atoms): 617 to 716 s each on 32 vCPUs (AMD EPYC, Intel Xeon).", "LDA relaxation in VASP (40 atoms): 458 s on 32 vCPUs (Intel Xeon).", "LDA forces on displaced atoms in VASP, 2 runs (40 atoms): 386 to 948 s each on 32 vCPUs (Intel Xeon).", "LDA permittivity and Born charges by perturbation theory in VASP (40 atoms): 2,018 s on 32 vCPUs (Intel Xeon).", "LDA relaxation under constant forces in VASP (40 atoms): 299 s on 32 vCPUs (Intel Xeon).", "LDA levels on a fine mesh in VASP (40 atoms): 592 s on 32 vCPUs (Intel Xeon).", "HSE06 single point in VASP, 3 runs (20 to 40 atoms): 371 to 966 s each on 32 vCPUs (AMD EPYC, Intel Xeon).", "dielectric-dependent hybrid single point in VASP (40 atoms): 814 s on 32 vCPUs (AMD EPYC).", "PBEsol relaxation in VASP, 4 runs (20 atoms): 86 to 316 s each on 16 vCPUs (AMD EPYC, Intel Xeon).", "PBEsol forces on displaced atoms in VASP, 4 runs (20 atoms): 560 to 1,289 s each on 16 vCPUs (AMD EPYC).", "r²SCAN+rVV10 relaxation in VASP, 3 runs (20 atoms): 293 to 1,237 s each on 16 vCPUs (AMD EPYC).", "PBEsol permittivity and Born charges by perturbation theory in VASP, 2 runs (20 atoms): 764 to 1,308 s each on 16 vCPUs (AMD EPYC).", "r²SCAN+rVV10 forces on displaced atoms in VASP, 5 runs (20 atoms): 593 to 871 s each on 16 vCPUs (AMD EPYC).", "LDA relaxation in VASP, 2 runs (20 atoms): 154 to 856 s each on 16 vCPUs (AMD EPYC).", "LDA forces on displaced atoms in VASP, 3 runs (20 atoms): 135 to 442 s each on 16 vCPUs (AMD EPYC).", "PBEsol levels on a fine mesh in VASP, 2 runs (20 atoms): 126 to 176 s each on 16 vCPUs (AMD EPYC)."]}